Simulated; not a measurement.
{"reaction": "ZrF4 + SiCl4 → ZrClF3 + SiCl3F", "what": "Exchange of ligands in the gas: F on Zr changes places with Cl on the Si of SiCl4.", "about": "One reaction of two uncharged molecules in the gas. The first is a precursor for atomic layer or chemical vapour deposition, a fragment of one or the product of its earlier exchanges, and the other a co-reactant, etchant, by-product or radical that it may meet. Such reactions run where doses overlap, and are only analogues of those on a surface. The reaction was listed by rule, so the same pair may react faster in another way, and its molecules may never have been made. Each is taken as a monomer, though some, such as BH3 and many of Al's, dimerise. Formulas show which atoms are joined, and no multiple bonds.", "method": {"program": "PySCF 2.15.1, in Gaussian basis sets with density fitting. Elements beyond Kr have scalar-relativistic core potentials, and lighter ones no relativity.", "search": "The learned potential OrbMol-v2 searched each molecule's shapes, conformers and spins. It sought the path from random guesses with the bonds half made, and by drawing the free molecules together, and followed each saddle down on both sides. Isomers of one complex are taken to interconvert freely.", "structures": "The lowest few forms of each molecule and the lowest path's saddles were relaxed in ωB97X-D3(BJ), in def2-TZVP with def2-SVP on C and H. So were that path's intermediates, and the reactants' complex and the deepest one where the potential binds them by over 34 kJ/mol, in one whole spin. That functional also gave the harmonic vibrations (by finite differences), the dipoles, the Mayer bond orders and the Hirshfeld charges, whose free atoms are spherical, spin-restricted Hartree–Fock ones.", "energies": "Single points on those structures in def2-TZVPD, with no counterpoise correction. ωB97M-V is the main method, and each molecule has the spin that is lowest in it. Open shells are unrestricted, and so is a singlet saddle, pair's complex or molecule with a partly filled d shell, where ωB97X-D3(BJ) finds that lower. Those states were tested for stability only in that functional, from which the others start. The d⁰ molecules of Cr, Ru and Os were tested too, unless a doubt says otherwise, but are taken as open shells only where all four functionals prefer that by 8 kJ/mol or more, since exact exchange favours it. Other singlet molecules are restricted and untested. r²SCAN has no exact exchange, and usually puts barriers too low. Spin–orbit coupling is left out, but for the levels of free O, OH and halogen atoms, which are from separate first-order PBE0 runs in our DFT code.", "CCSD(T)": "On restricted Hartree–Fock orbitals with a frozen core, in def2-TZVPP, plus MP2's change on going to def2-QZVPP. It isn't extrapolated to a complete basis. Transition metals' outer s and p shells, and the d shells of Ga to Br and In to I, are correlated in these valence bases with no counterpoise correction, which overbinds their saddles and complexes (by up to 26 kJ/mol, or 39%, in a few tests in MP2).", "thermal_terms": "Ideal gases at 1 bar, of rigid rotors with unscaled harmonic vibrations, each in one conformer. The entropy of modes under about 100 cm⁻¹ is damped by Grimme's formula. All the methods share these terms.", "rates": "Transition-state theory from the free reactants over each saddle, with Eckart's tunnelling. That is in series with their meeting, as hard spheres 5 Å across, and with the products' parting, by detailed balance with such a meeting (or for a single product, with its falling apart at kT/h). They're forward rates, in the limit of high pressure, with any complex in a steady state. An error of 10 kJ/mol changes one eightfold at 300 °C. The shared entropies' error can be tenfold too, and isn't in the spread."}, "known_errors": ["Against measurements on small molecules, ωB97M-V missed three of our five marks. Its reaction enthalpies are off by 7 kJ/mol on average (8%) in 27 cases with no transition metal, which passed, and by 20 (24%) in 14 with one, which missed. Its 16 rates of abstraction are off threefold on average, which passed. Its 12 other rates are off twentyfold, and their changes between like cases by 106%, which missed. The worst are its only two of transition metals: Ti(NMe2)4 with NH3 is ten million times too slow, for no known reason, and Fe(CO)4 with H2, which changes spin, 20,000 times too fast. Its 20 activation energies are off by 7 kJ/mol (42%), which missed. In that order CCSD(T), which lacks that Ti case, is off by 6%, 16%, elevenfold, eightfold and 21%. Four more cases have no calculated rate. Nearly all the rates are of silanes and germanes, and none is of Mo, W, Ru, Rh or Ir, nor of an exchange between centres, a silylation, an addition to an oxo or a transfer of O.", "In 47 random cases with a rate, most of them small, a separate search from other random starts gave one over ten times higher in 1 (2%), by 300,000 times, and over ten times lower in 2.", "DFT refines only the potential's lowest saddle for a stage, unless that fails. "], "molecules": {"ZrF4": {"spin": "singlet", "reacting_bonds": ["Zr–F 1.90 Å, order 0.92"], "charges_e": ["Zr +1.06"], "dipole_D": 0.01, "symmetry_number": 12}, "SiCl4": {"spin": "singlet", "reacting_bonds": ["Si–Cl 2.02 Å, order 1.25"], "charges_e": ["Si +0.34"], "dipole_D": 0.01, "symmetry_number": 12}, "ZrClF3": {"spin": "singlet", "reacting_bonds": ["Zr–Cl 2.34 Å, order 1.04"], "charges_e": ["Zr +0.96"], "dipole_D": 0.17, "symmetry_number": 3}, "SiCl3F": {"spin": "singlet", "reacting_bonds": ["Si–F 1.58 Å, order 1.18"], "charges_e": ["Si +0.42"], "dipole_D": 0.54, "symmetry_number": 3}}, "reaction_enthalpy_at_298_K_kJ_mol": {"ωB97M-V": -28.0, "PW6B95-D3(BJ)": -29.3, "PBE0-D3(BJ)": -25.7, "r²SCAN-D4": -31.1, "CCSD(T)": -33.7, "range": "8.0 kJ/mol, 27% of their mean size", "signs": "agree"}, "of_which_zero_point_kJ_mol": 1.3, "reaction_entropy_at_298_K_J_mol_K": 22.9, "ωB97M-V_reaction_free_energy_at_1_bar_kJ_mol": {"100 °C": -36.4, "200 °C": -38.6, "300 °C": -40.7, "400 °C": -42.8}, "paths": [{"whole_spin": "singlet", "tries": 192, "path": "The lowest found. A lower one may exist.", "stages": [{"saddle_between": "an intermediate with both the old and the new bonds and the products' complex, by descents in DFT", "imaginary_mode_cm-1": "63i", "enthalpy_over_the_free_reactants_at_298_K_kJ_mol": {"ωB97M-V": 43.1, "PW6B95-D3(BJ)": 39.1, "PBE0-D3(BJ)": 51.2, "r²SCAN-D4": 44.6, "CCSD(T)": 45.2, "range": "12.1 kJ/mol, 27% of their mean size", "signs": "agree"}, "of_which_zero_point_kJ_mol": 3.8, "entropy_at_298_K_J_mol_K": -163.8, "parting": ["Zr–F 2.25 Å, order 0.28", "Si–Cl 2.30 Å, order 0.73"], "forming": ["Zr–Cl 2.60 Å, order 0.50", "Si–F 1.73 Å, order 0.78"], "other_bonds_between_the_two": ["Zr–Cl 2.82 Å, order 0.30"], "charge_on_the_first_reactants_atoms_e": -0.1, "structure_Å": "Zr 0.00 0.00 0.00; F 1.48 1.12 0.33; F -0.24 -0.98 1.59; F -0.91 1.10 -1.74; F 0.68 -1.26 -1.24; Cl -2.95 1.16 -3.42; Si -2.61 1.05 -1.41; Cl -2.52 -0.96 -0.83; Cl -4.44 1.76 -0.82; Cl -1.78 1.80 0.60"}]}], "rates": {"°C": [100, 200, 300, 400], "log10_rate_constant_cm3_per_molecule_and_s": {"ωB97M-V": [-21.1, -19.7, -18.8, -18.1], "PW6B95-D3(BJ)": [-20.5, -19.3, -18.4, -17.8], "PBE0-D3(BJ)": [-22.2, -20.6, -19.5, -18.7], "r²SCAN-D4": [-21.3, -19.9, -18.9, -18.2], "CCSD(T)": [-21.4, -19.9, -18.9, -18.2], "range": [1.7, 1.3, 1.1, 0.9]}, "ωB97M-V_log10_chance_per_collision": [-11.5, -10.1, -9.2, -8.6], "ωB97M-V_limited_at_300_°C_by": "a saddle", "ωB97M-V_tunnelling_factor_at_the_highest_saddle": [1.0, 1.0, 1.0, 1.0]}, "doubts": ["Some of these results are doubtful; see the notes after them."], "notes_on_the_results": {"doubts": ["In DFT the singlet path stops at an intermediate, and the rest of the way wasn't followed, so a higher saddle may have been missed."]}, "run_times": ["search over shapes, conformers and spins, with the learned potential OrbMol-v2, 4 runs (5 atoms): 10 to 20 s each on 4 vCPUs (AMD EPYC, Intel Xeon).", "ωB97X-D3(BJ) relaxations and vibrations, and single points in four functionals, in PySCF, 4 runs (5 atoms): 78 to 105 s each on 8 vCPUs (AMD EPYC).", "search for a reaction's path, with the learned potential OrbMol-v2, 2 runs (10 atoms): 184 to 445 s each on 16 vCPUs (AMD EPYC).", "ωB97X-D3(BJ) saddle search and vibrations, and single points in four functionals, in PySCF (10 atoms): 2,802 s on 16 vCPUs (AMD EPYC).", "CCSD(T) in a triple-zeta basis, and MP2 in that and a quadruple-zeta one, in PySCF (10 atoms): 3,579 s on 32 vCPUs (AMD EPYC).", "CCSD(T) in a triple-zeta basis, and MP2 in that and a quadruple-zeta one, in PySCF, 4 runs (5 atoms): 151 to 240 s each on 8 vCPUs (AMD EPYC, Intel Xeon)."]}